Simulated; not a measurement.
{"property": "nucleation of a metal on a surface: a small cluster, flat against heaped", "metal": "Ti", "atoms": 6, "substrate": "Cu(111)", "series": ["Ti clusters on Cu(111), by the number of atoms", "Clusters of 6 atoms on Cu(111), by the metal", "Clusters of 6 Ti atoms, by the substrate"], "slab": "The slab was cut from the bulk crystal, and its lowest 32 atoms are held. Its cell has 64 atoms.", "method": "Plane-wave PAW DFT, with a dipole correction, a 3×3 k-mesh and 0.15 eV of Gaussian smearing, from which the energies are extrapolated to none. r²SCAN+rVV10 (cutoff 450 eV) chose the structures. RPBE (420 eV) and PBEsol (420 eV) relaxed those again wherever they give a value, with no wider search. Each of these has its own lattice constant. In the DFT code each final energy had a search for lower electronic states with collinear spins, which doesn't try every magnetic order. There is no spin–orbit, zero-point or thermal term, and no vibrations were calculated. The free atom is in each method's lowest state, which needn't be the real atom's.", "search": "The learned potentials PET-MAD-S v1.6.0 and PET-OMat-S v1.0.0 (with D3) relaxed 200 random, grown and altered starts, and any that split or came within 4.3 Å of its periodic image was dropped. r²SCAN+rVV10 at 450 eV on a 2×2 k-mesh shifted off Γ began to relax 15 of their low structures, and went on with 7, of which 4 had the full settings. A potential also chose some of the relaxations' steps, but every structure here ends on DFT's own forces (at most 0.06 eV/Å, or 0.08 in the other relaxed methods).", "definitions": "A cluster is heaped if an atom sits on top of others, or stands over 1.2 Å above one and clearly further from the slab, so an upright one counts. Any other is called flat, and can be tilted, puckered or even three-dimensional. Either may be a saddle. One under which a bond of the slab has parted counts apart, as reacted. Reactions, alloying and defects weren't searched for. But for their difference, the energies are of the lower of flat and heaped, and a positive binding is a gain.", "known_errors": "This method missed our own marks against measurements. In r²SCAN+rVV10, dimers' binding on metals had a median error of 47% (0.09 eV; always guessing the measured median gives 34%), too strong in 6 of 14, with the right sign in 10 of 11 changes over 0.1 eV. Lone atoms' binding, nearly all on metals, had a median error of 26% (0.53 eV; always guessing the measured median gives 15%), too strong in 21 of 26, with the right sign in 48 of 62 changes over 0.1 eV. Whether the flat cluster of six is the lower gave the observed wetting in 50 of 59 pairs, and wrongly said 'wets' in 9 and 'does not wet' in 0, while guessing that metals alone are wetted gets 50. No nitride, silica or passivated face was among these. A search of twice the effort from another seed, on 25 random pairs of this sort, ended over 0.1 eV lower for 8 of 129 structures and as much higher for 1 (by at most 1.2 eV, or 11% of that one's binding against free atoms). It found 6 forms that the first hadn't, and missed 3. With a denser mesh (and a metal one layer thicker) or a wider sheet, the binding per atom of 12 clusters of four against free atoms moved by at most 0.09 eV (2%). Heaped less flat moved by at most 0.11 eV (10% of its mean size), but for one case whose new search missed the lowest heap, by 2.0 eV.", "doubts": ["Some of these results are doubtful; see the notes after them."], "energies_eV": {"heaped less flat, for the whole cluster (positive if flat is lower)": {"r²SCAN+rVV10": 0.13, "RPBE": -0.01, "PBEsol": 0.43}, "binding per atom, against lone adatoms": {"r²SCAN+rVV10": 0.56, "RPBE": 0.86, "PBEsol": 1.04}, "binding of the last atom, against a lone adatom": {"r²SCAN+rVV10": 0.77, "RPBE": 1.15, "PBEsol": 1.49}, "energy per atom over the bulk metal": {"r²SCAN+rVV10": 0.91, "RPBE": 1.0, "PBEsol": 0.95}, "binding per atom, against free atoms": {"r²SCAN+rVV10": 3.96, "RPBE": 3.81, "PBEsol": 4.88}, "binding against two clusters, of 4 and 2 atoms": {"r²SCAN+rVV10": 1.22, "RPBE": 1.44, "PBEsol": 1.68}, "binding against two clusters, of 3 and 3 atoms": {"r²SCAN+rVV10": 0.75, "RPBE": 0.99, "PBEsol": 1.41}}, "agreement_on_the_sign": {"heaped less flat, for the whole cluster (positive if flat is lower)": "too close to tell, as a value is within 0.05 eV of zero", "binding per atom, against lone adatoms": "all 3 methods agree"}, "changes_of_form": ["The methods' values for the heaped cluster are of unlike magnetic states, whose atoms' moments sum to 7.3 μB in r²SCAN+rVV10, 0.9 μB in RPBE and 1.0 μB in PBEsol."], "structures_in_r²SCAN+rVV10": {"surface_cell_ang": [[10.07, 0.0], [5.04, 8.72]], "flat": {"shape": "planar", "raised_atoms": 0, "distances_between_neighbours_ang": [2.4, 2.6, 2.6, 2.64, 2.65, 2.76, 3.05, 3.06, 3.08, 3.09], "each_atom's_nearest_in_the_slab_ang": ["Cu 2.49, Cu 2.52, Cu 2.66", "Cu 2.46, Cu 2.58, Cu 2.67", "Cu 2.40, Cu 2.65, Cu 2.66", "Cu 2.63, Cu 2.88, Cu 2.89", "Cu 2.49, Cu 2.51, Cu 2.67", "Cu 2.46, Cu 2.56, Cu 2.70"], "heights_over_the_clean_slab's_highest_atom_but_H_ang": [2.09, 2.09, 2.01, 2.38, 2.09, 2.09], "largest_move_of_a_slab_atom_but_H_ang": 0.21, "bader_charge_e": 3.36, "atoms'_Hirshfeld_moments_muB": [1.5, -1.3, 1.1, 0.4, 1.5, -1.3], "moment_of_the_cell_muB": 1.9, "work_function_eV": 3.47, "binding_within_the_cluster_lifted_off_and_frozen_eV": 10.41, "binding_of_that_frozen_cluster_to_the_slab_eV": 13.38, "distance_to_its_periodic_image_ang": 5.0, "atoms_from_its_middle_ang": ["Ti -0.61 2.59 -0.04", "Ti -2.49 0.14 -0.03", "Ti 2.14 1.25 -0.12", "Ti 0.10 0.06 0.26", "Ti 1.95 -1.80 -0.04", "Ti -1.10 -2.24 -0.03"], "nearest_slab_atoms_ang": ["Cu 3.04 1.78 -2.28", "Cu -3.47 -0.54 -2.19", "Cu -2.22 -2.70 -2.18", "Cu 0.44 1.68 -2.11", "Cu 1.66 -0.44 -2.11", "Cu 2.95 -2.68 -2.17", "Cu -0.86 3.92 -2.16", "Cu 0.42 -2.66 -2.05", "Cu -2.11 1.72 -2.05", "Cu -0.93 -0.52 -2.10", "Cu 4.12 -0.46 -1.93", "Cu 1.64 3.84 -1.94", "Cu -0.86 -4.79 -2.00", "Cu -4.60 1.68 -2.00"]}, "heaped": {"shape": "three-dimensional", "raised_atoms": 1, "distances_between_neighbours_ang": [2.43, 2.58, 2.58, 2.61, 2.65, 2.7, 2.7, 2.7, 2.95, 2.96, 3.29, 3.37], "each_atom's_nearest_in_the_slab_ang": ["Cu 2.56, Cu 2.57, Cu 2.68", "Cu 2.53, Cu 2.57, Cu 2.68", "Cu 2.53, Cu 2.70, Cu 2.73", "Cu 4.17", "Cu 2.56, Cu 2.63, Cu 2.72", "Cu 2.44, Cu 2.54, Cu 2.62"], "heights_over_the_clean_slab's_highest_atom_but_H_ang": [2.13, 2.13, 2.23, 3.98, 2.24, 1.98], "largest_move_of_a_slab_atom_but_H_ang": 0.17, "bader_charge_e": 2.9, "atoms'_Hirshfeld_moments_muB": [1.0, 1.0, 1.7, 1.3, 1.7, 0.6], "moment_of_the_cell_muB": 7.6, "work_function_eV": 3.16, "binding_within_the_cluster_lifted_off_and_frozen_eV": 12.0, "binding_of_that_frozen_cluster_to_the_slab_eV": 11.66, "distance_to_its_periodic_image_ang": 4.8, "atoms_from_its_middle_ang": ["Ti 1.50 -1.25 -0.32", "Ti -1.19 -1.51 -0.32", "Ti -2.72 0.60 -0.22", "Ti -0.04 -0.15 1.54", "Ti 2.57 1.09 -0.21", "Ti -0.11 1.23 -0.47"], "nearest_slab_atoms_ang": ["Cu 0.05 2.43 -2.58", "Cu 0.08 -2.06 -2.45", "Cu -3.80 0.14 -2.46", "Cu -1.27 0.12 -2.44", "Cu 2.58 -2.05 -2.50", "Cu 2.54 2.39 -2.42", "Cu -2.55 -2.03 -2.44", "Cu 1.28 0.20 -2.43", "Cu 3.79 0.13 -2.33", "Cu -2.46 2.33 -2.31", "Cu -1.23 -4.17 -2.35"]}}, "lone_adatom": {"binding_against_the_free_atom_eV": {"r²SCAN+rVV10": 3.4, "RPBE": 2.95, "PBEsol": 3.84}, "in_r²SCAN+rVV10": {"each_atom's_nearest_in_the_slab_ang": ["Cu 2.43, Cu 2.43, Cu 2.63"], "heights_over_the_clean_slab's_highest_atom_but_H_ang": [1.92], "largest_move_of_a_slab_atom_but_H_ang": 0.11, "bader_charge_e": 0.97, "atoms'_Hirshfeld_moments_muB": [1.9], "moment_of_the_cell_muB": 2.2, "work_function_eV": 3.72}}, "free_atom's_unpaired_electrons": {"r²SCAN+rVV10": 4.0, "RPBE": 3.7, "PBEsol": 4.0}, "bulk_metal_cohesive_energy_eV": {"r²SCAN+rVV10": 4.87, "RPBE": 4.81, "PBEsol": 5.82}, "clean_slab_in_r²SCAN+rVV10": {"work_function_eV": 4.93}, "other_runs": "Those of the lone adatom, the clean slab and the other references are in this pair's record of two atoms, and each smaller cluster's in its own.", "notes_on_the_results": {"doubts": ["With 6 Ti a learned potential gave a lower structure that came too near its periodic image, such as an endless chain, so a larger cell may hold a lower and longer shape.", "The program questioned the state or energy of the heaped cluster in RPBE (unconfirmed_state)."]}, "run_times": ["search for a cluster's structures on the learned potential PET-MAD-S v1.6.0 (70 atoms): 352 s on 8 vCPUs (AMD EPYC).", "search for a cluster's structures on the learned potential PET-OMat-S v1.0.0 (70 atoms): 241 s on 8 vCPUs (AMD EPYC).", "r²SCAN+rVV10 points of a first look at a cluster (first steps chosen on PET-MAD-S v1.6.0, corrected to them), in the DFT code, 7 runs (70 atoms): 250 to 606 s each on 8 vCPUs (AMD EPYC, Intel Xeon).", "r²SCAN+rVV10 points of a first look at a cluster (first steps chosen on PET-OMat-S v1.0.0, corrected to them), in the DFT code, 8 runs (70 atoms): 230 to 2,228 s each on 8 vCPUs (AMD EPYC, Intel Xeon).", "r²SCAN+rVV10 points that relax a cluster (first steps chosen on PET-MAD-S v1.6.0, corrected to them), in the DFT code, 3 runs (70 atoms): 510 to 856 s each on 8 vCPUs (AMD EPYC, AMD EPYC 9755).", "r²SCAN+rVV10 points that relax a cluster (first steps chosen on PET-OMat-S v1.0.0, corrected to them), in the DFT code, 2 runs (70 atoms): 200 to 1,187 s each on 8 vCPUs (AMD EPYC).", "r²SCAN+rVV10 points that relax a cluster, with the search for lower states (first steps chosen on PET-MAD-S v1.6.0, corrected to them), in the DFT code, 3 runs (70 atoms): 4,098 to 5,982 s each on 16 vCPUs (Intel Xeon, Intel Xeon 6975P-C).", "r²SCAN+rVV10 points that relax a cluster, with the search for lower states (first steps chosen on PET-OMat-S v1.0.0, corrected to them), in the DFT code (70 atoms): 5,105 s on 16 vCPUs (Intel Xeon 6975P-C).", "RPBE points that relax a cluster, with the search for lower states (first steps chosen on PET-MAD-S v1.6.0, corrected to them), in the DFT code (70 atoms): 1,686 s on 16 vCPUs (Intel Xeon).", "PBEsol points that relax a cluster, with the search for lower states (first steps chosen on PET-MAD-S v1.6.0, corrected to them), in the DFT code (70 atoms): 1,354 s on 16 vCPUs (Intel Xeon).", "r²SCAN+rVV10 single points of a cluster lifted off its slab, with the search for lower states, in the DFT code, 2 runs (6 atoms): 1,262 to 1,491 s each on 8 vCPUs (AMD EPYC 9755).", "RPBE points that relax a cluster, with the search for lower states (first steps chosen on PET-OMat-S v1.0.0, corrected to them), in the DFT code (70 atoms): 2,929 s on 16 vCPUs (AMD EPYC).", "PBEsol points that relax a cluster, with the search for lower states (first steps chosen on PET-OMat-S v1.0.0, corrected to them), in the DFT code (70 atoms): 2,147 s on 16 vCPUs (Intel Xeon)."]}